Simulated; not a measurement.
{"material": "Fm-3m Au(111) on P6₃/mmc InSe(0001)", "family": "metals on semiconductors and insulators", "design": {"substrate": "InSe", "film": "Au", "fit": 1}, "method": "One abrupt interface between two stoichiometric slabs in vacuum, at 0 K, with the film strained to the substrate. Indices are on the axes of each space group's standard setting. Each crystal was relaxed beforehand in r²SCAN+rVV10 in VASP. The learned potential PET-MAD ranked its faces and endings, and with D3 chose the arrangement, and but for magnetic metals and some other magnets set the film's thinning and inner displacements and each slab's far face, which DFT holds as they are. r²SCAN+rVV10 in our DFT code (PAW, 480 eV, dipole correction) relaxed up to 6 Å on each side of the interface, and the same atoms of each slab alone, for up to three pairs of endings. The values are those of the pair with the highest work of separation less the cost of its two cuts, which is the potential's less what the bare slabs gain in DFT. Band edges are those of the unstrained bulk crystals in HSE06, plus any spin–orbit shift from r²SCAN in VASP, lined up by the atoms' potentials in each slab's middle, and followed to the interface along any field there.", "check_against_measurements": {"summary": "The barriers were compared with published measurements on 249 pairs, whatever face was measured and with a pair's two barriers related by its measured gap, and were 0.45 eV off for electrons and 0.53 for holes (root mean square), with the largest misses on wide gaps. Their differences between two substrates under one metal beat predicting none, though for electrons only narrowly without the gaps of over 5 eV, but those between two metals on one substrate didn't: they were 0.44 eV off against 0.38, though 70% of those measured at 0.2 eV or more had the right sign. The works were compared with those of 62 pairs, mostly from liquid drops on ceramics or glass and then raised by 28% (the median by which the solid metals' calculated surface energies exceed their liquids' measured surface tensions), and were 0.76 J/m² too high on average, most of all on nitrides, SiC and diamond, and their differences were worse than predicting none (1.04 against 0.54 J/m²). The dipole is unchecked. Where two metals' barriers were calculated to differ by 0.65 eV or more, the measured difference was typically a third of that, so a ranking of metals is the calculation's, and may not hold in real contacts. The 25 electron barriers that were calculated at 0.6 eV or less, with 1.5 eV or more for holes, were 0.5 eV too low on average. About a fifth of the library was added after this comparison: most of its magnets, ordered alloys and semimetals, every crystal of over 24 atoms, and those with Pr, Nd or a noble gas. Eleven electron barriers with those metals, seven of them Cr's, were then 0.77 eV off, or 0.43 without Cr on BN, which was 2.2 eV too low. Three more were stopped unfinished.", "properties": {"electron barrier": {"bar": "missed, with an error in a change of substrate of 0.63 eV, against a bar of 0.40 and 1.31 for predicting no change", "least_change_taken_as_resolved": "0.65 eV"}, "hole barrier": {"bar": "missed, with an error in a change of substrate of 0.80 eV, against a bar of 0.40 and 1.71 for predicting no change", "least_change_taken_as_resolved": "0.8 eV"}}, "failed": {"a barrier's change between two metals on one substrate": "an error of 0.44 eV, against a bar of 0.40 and 0.38 for predicting no change", "work of separation": "an error in a change of 1.04 J/m², against a bar of 0.45 and 0.54 for predicting no change"}}, "warnings": ["Nothing tests how far the two crystals would react in time, or whether this interface could be grown. Other faces, endings or oxygen contents can give very different values."], "caution": "Some of these results are doubtful; see the notes after them.", "substrate": {"formula": "InSe", "space_group": "P6_3/mmc", "lattice_lengths_A": [4.026, 4.026, 16.911], "face": "(0001)", "cells_in_the_ending": 1, "outer_planes_before_relaxing": "Se, In at 1.3 Å", "on_the_relaxed_bare_face": "each element's outermost atom lies at a depth of 0.0 Å for Se and 1.3 Å for In", "hse06_gap_eV": 1.12, "r2scan_rvv10_gap_without_spin_orbit_coupling_eV": 0.81, "spin_orbit_coupling_included": true, "bare_ionisation_energy_eV": 5.69, "bare_electron_affinity_eV": 4.57}, "film": {"formula": "Au", "space_group": "Fm-3m", "lattice_lengths_A": [4.112, 4.112, 4.112], "face": "(111)", "cells_in_the_ending": 1, "outer_planes_before_relaxing": "Au, Au at 2.4 Å", "note": "The lattice lengths are the unstrained crystal's, and the bare levels the strained film's.", "bare_work_function_eV": 5.22}, "fit": "13 cells of Au(111) on 7 of InSe(0001), with [4-1-3] along [5-4-10], in 98.2 Å² and 149 atoms; the film is strained by +1.6% and +1.6% in the plane and −2.2% along its normal", "values": {"electron_barrier_eV": -0.04, "hole_barrier_eV": 1.16, "work_of_separation_J_per_m2": 0.56, "shortest_distance_across_A": 2.73, "interface_dipole_eV": 0.69}, "standard_errors": {"electron_barrier_eV": 0.2, "hole_barrier_eV": 0.2, "interface_dipole_eV": 0.2}, "definitions": {"electron_barrier_eV": "The substrate's conduction edge less the Fermi level.", "hole_barrier_eV": "The Fermi level less the substrate's valence edge.", "work_of_separation_J_per_m2": "The energy to part the interface into two relaxed slabs, with the film still strained.", "shortest_distance_across_A": "The shortest distance between an atom of the substrate and one of the film.", "interface_dipole_eV": "How far joining raises the film's levels against the substrate's, from where a common vacuum level puts them.", "standard_errors": "Rough allowances for tied endings, a field in a slab, charge in r²SCAN's bands or a semimetal's gap on the k-mesh. They aren't statistical, and leave out the method's own error."}, "search": ["the learned potential PET-MAD, with D3's dispersion, relaxed 32 placings, and has a work of separation of 0.55 J/m² for this one", "InSe ends, before relaxing and in one cell of its face, in Se, In at 1.3 Å"], "other_endings": [], "bonding": "shortest distance across 2.73 Å (Au–Se, the film's atom first); contacts within 1.17 times their covalent radii and 0.7 Å of both atoms' shortest: Au–Se 5.1 per nm² at 2.73–2.96 Å", "structure": {"cell_A": [[-2.013, 10.459, 0.0], [-8.051, -6.973, 0.0], [0.0, 0.0, 48.0]], "symbols": "Se In In Se Se In In Se Se In In Se Se In In Se Se In In Se Se In In Se Se In In Se Se In In Se Se In In Se Se In In Se Se In In Se Se In In Se Se In In Se Se In In Se Se In In Se Se In In Se Se In In Se Se In In Se Se In In Se Se In In Se Se In In Se Au Au Au Au Au Au Au Au Au Au Au Au Au Au Au Au Au Au Au Au Au Au Au Au Au Au Au Au Au Au Au Au Au Au Au Au Au Au Au Au Au Au Au Au Au Au Au Au Au Au Au Au Au Au Au Au Au Au Au Au Au Au Au Au Au", "substrate_atoms": 84, "positions_from_the_learned_potential_A": [[-6.03, -1.16, 6.84], [-4.02, -2.32, 8.11], [-4.03, -2.32, 10.91], [-6.04, -1.16, 12.18], [-4.03, -2.32, 15.31], [-6.04, -1.16, 16.58], [-6.04, -1.16, 19.37], [-4.03, -2.32, 20.63], [-6.04, -1.16, 23.76], [-4.03, -2.32, 25.03], [-4.0, -2.35, 27.85], [-6.05, -1.21, 29.14], [-8.04, 2.33, 6.84], [-6.03, 1.17, 8.11], [-6.04, 1.16, 10.91], [-8.05, 2.32, 12.18], [-6.04, 1.16, 15.31], [-8.05, 2.32, 16.58], [-8.05, 2.32, 19.37], [-6.04, 1.16, 20.63], [-8.05, 2.32, 23.76], [-6.04, 1.16, 25.03], [-6.04, 1.13, 27.84], [-8.05, 2.27, 29.17], [-4.02, 2.33, 6.84], [-2.01, 1.17, 8.11], [-2.01, 1.16, 10.91], [-4.03, 2.32, 12.18], [-2.01, 1.16, 15.31], [-4.03, 2.32, 16.58], [-4.03, 2.32, 19.37], [-2.01, 1.16, 20.63], [-4.03, 2.32, 23.76], [-2.01, 1.16, 25.02], [-2.0, 1.14, 27.83], [-4.01, 2.33, 29.12], [-6.03, 5.82, 6.84], [-4.02, 4.66, 8.11], [-4.03, 4.65, 10.91], [-6.04, 5.81, 12.18], [-4.03, 4.65, 15.31], [-6.04, 5.81, 16.58], [-6.04, 5.81, 19.37], [-4.03, 4.65, 20.63], [-6.04, 5.81, 23.76], [-4.03, 4.65, 25.0], [-4.03, 4.62, 27.78], [-5.99, 5.79, 29.15], [-8.04, -4.64, 6.84], [-8.05, 4.66, 8.11], [-8.05, 4.65, 10.91], [-8.05, -4.65, 12.18], [-8.05, 4.65, 15.31], [-8.05, -4.65, 16.58], [-8.05, -4.65, 19.37], [-8.05, 4.65, 20.63], [-8.05, -4.65, 23.76], [-8.05, 4.65, 25.04], [-8.04, 4.61, 27.87], [-8.07, -4.65, 29.13], [-2.01, 5.82, 6.84], [-8.05, -2.32, 8.11], [-8.05, -2.32, 10.91], [-2.01, 5.81, 12.18], [-8.05, -2.32, 15.31], [-2.01, 5.81, 16.58], [-2.01, 5.81, 19.37], [-8.05, -2.32, 20.63], [-2.01, 5.81, 23.76], [-8.05, -2.32, 25.0], [-8.02, -2.36, 27.78], [-2.0, 5.78, 29.04], [-2.01, -1.16, 6.84], [-2.01, 8.14, 8.11], [-2.01, 8.13, 10.91], [-2.01, -1.16, 12.18], [-2.01, 8.13, 15.31], [-2.01, -1.16, 16.58], [-2.01, -1.16, 19.37], [-2.01, 8.13, 20.63], [-2.01, -1.16, 23.76], [-2.02, 8.14, 25.01], [-2.0, 8.14, 27.8], [-1.99, -1.19, 29.16], [-2.14, 3.89, 41.16], [-3.69, 3.17, 38.79], [-2.3, 2.19, 36.48], [-2.14, 3.9, 34.08], [-3.7, 3.16, 31.77], [-0.9, 1.2, 41.16], [-2.45, 0.49, 38.79], [-1.06, -0.49, 36.48], [-0.9, 1.23, 34.17], [-2.46, 0.49, 31.87], [-7.25, -3.35, 41.16], [-0.75, 2.9, 38.79], [-7.41, -5.05, 36.48], [-7.27, -3.34, 34.15], [-0.74, 2.9, 31.78], [-9.73, 2.01, 41.16], [-3.22, 8.27, 38.79], [-1.83, 7.28, 36.48], [-9.74, 1.99, 34.17], [-3.24, 8.27, 31.82], [-8.03, 4.42, 41.16], [-9.57, 3.71, 38.79], [-8.18, 2.72, 36.48], [-8.03, 4.42, 34.19], [-9.58, 3.71, 31.87], [-4.31, -3.62, 41.16], [-5.86, -4.34, 38.79], [-6.48, 5.14, 36.48], [-4.3, -3.64, 34.18], [-5.86, -4.34, 31.87], [-8.49, -0.67, 41.16], [-1.99, 5.58, 38.79], [-8.65, -2.37, 36.48], [-8.51, -0.68, 34.11], [-1.99, 5.59, 31.73], [-6.79, 1.74, 41.16], [-8.33, 1.02, 38.79], [-6.94, 0.04, 36.48], [-6.8, 1.74, 34.18], [-8.35, 1.03, 31.82], [-5.08, 4.16, 41.16], [-6.63, 3.44, 38.79], [-5.24, 2.46, 36.48], [-5.06, 4.15, 34.14], [-6.64, 3.44, 31.86], [-3.38, 6.57, 41.16], [-4.93, 5.85, 38.79], [-3.54, 4.87, 36.48], [-3.38, 6.55, 34.11], [-4.94, 5.86, 31.79], [-5.55, -0.94, 41.16], [-7.1, -1.66, 38.79], [-5.7, -2.64, 36.48], [-5.56, -0.94, 34.19], [-7.09, -1.64, 31.81], [-3.85, 1.47, 41.16], [-5.39, 0.76, 38.79], [-4.0, -0.23, 36.48], [-3.84, 1.49, 34.18], [-5.4, 0.76, 31.88], [-2.61, -1.21, 41.16], [-4.15, -1.93, 38.79], [-4.78, 7.55, 36.48], [-2.6, -1.21, 34.19], [-4.16, -1.92, 31.89]], "relaxed_positions_A": [[-6.03, -1.16, 6.84], [-4.02, -2.32, 8.11], [-4.03, -2.32, 10.91], [-6.04, -1.16, 12.18], [-4.03, -2.32, 15.31], [-6.04, -1.16, 16.58], [-6.04, -1.16, 19.37], [-4.03, -2.32, 20.63], [-6.04, -1.16, 23.76], [-4.03, -2.33, 25.03], [-4.01, -2.33, 27.83], [-6.04, -1.18, 29.12], [-8.04, 2.33, 6.84], [-6.03, 1.17, 8.11], [-6.04, 1.16, 10.91], [-8.05, 2.32, 12.18], [-6.04, 1.16, 15.31], [-8.05, 2.32, 16.58], [-8.05, 2.32, 19.37], [-6.04, 1.16, 20.63], [-8.05, 2.32, 23.76], [-6.04, 1.16, 25.03], [-6.04, 1.15, 27.83], [-8.04, 2.3, 29.13], [-4.02, 2.33, 6.84], [-2.01, 1.17, 8.11], [-2.01, 1.16, 10.91], [-4.03, 2.32, 12.18], [-2.01, 1.16, 15.31], [-4.03, 2.32, 16.58], [-4.03, 2.32, 19.37], [-2.01, 1.16, 20.63], [-4.03, 2.32, 23.76], [-2.01, 1.16, 25.02], [-2.0, 1.15, 27.82], [-4.01, 2.33, 29.1], [-6.03, 5.82, 6.84], [-4.02, 4.66, 8.11], [-4.03, 4.65, 10.91], [-6.04, 5.81, 12.18], [-4.03, 4.65, 15.31], [-6.04, 5.81, 16.58], [-6.04, 5.81, 19.37], [-4.03, 4.65, 20.63], [-6.04, 5.81, 23.76], [-4.03, 4.65, 25.01], [-4.02, 4.64, 27.79], [-6.0, 5.8, 29.12], [-8.04, -4.64, 6.84], [-8.05, 4.66, 8.11], [-8.05, 4.65, 10.91], [-8.05, -4.65, 12.18], [-8.05, 4.65, 15.31], [-8.05, -4.65, 16.58], [-8.05, -4.65, 19.37], [-8.05, 4.65, 20.63], [-8.05, -4.65, 23.76], [-8.05, 4.65, 25.03], [-8.03, 4.64, 27.84], [-8.06, -4.64, 29.11], [-2.01, 5.82, 6.84], [-8.05, -2.32, 8.11], [-8.05, -2.32, 10.91], [-2.01, 5.81, 12.18], [-8.05, -2.32, 15.31], [-2.01, 5.81, 16.58], [-2.01, 5.81, 19.37], [-8.05, -2.32, 20.63], [-2.01, 5.81, 23.76], [-8.05, -2.33, 25.01], [-8.03, -2.34, 27.79], [-2.0, 5.8, 29.06], [-2.01, -1.16, 6.84], [-2.01, 8.14, 8.11], [-2.01, 8.13, 10.91], [-2.01, -1.16, 12.18], [-2.01, 8.13, 15.31], [-2.01, -1.16, 16.58], [-2.01, -1.16, 19.37], [-2.01, 8.13, 20.63], [-2.01, -1.16, 23.76], [-2.01, 8.13, 25.02], [-2.0, 8.15, 27.8], [-1.99, -1.17, 29.12], [-2.14, 3.9, 41.15], [-3.69, 3.19, 38.78], [-2.3, 2.21, 36.47], [-2.14, 3.9, 34.13], [-3.7, 3.16, 31.81], [-0.91, 1.22, 41.15], [-2.45, 0.51, 38.78], [-1.06, -0.48, 36.47], [-0.9, 1.23, 34.19], [-2.46, 0.49, 31.89], [-7.25, -3.34, 41.15], [-0.75, 2.92, 38.78], [-7.41, -5.04, 36.47], [-7.26, -3.33, 34.17], [-0.76, 2.88, 31.82], [-9.73, 2.03, 41.15], [-3.23, 8.28, 38.78], [-1.84, 7.3, 36.47], [-9.74, 2.0, 34.18], [-3.23, 8.27, 31.84], [-8.03, 4.44, 41.15], [-9.58, 3.72, 38.78], [-8.18, 2.74, 36.47], [-8.02, 4.43, 34.19], [-9.58, 3.7, 31.9], [-4.31, -3.6, 41.15], [-5.86, -4.32, 38.78], [-6.48, 5.16, 36.47], [-4.3, -3.62, 34.19], [-5.87, -4.35, 31.89], [-8.49, -0.65, 41.15], [-1.99, 5.6, 38.78], [-8.65, -2.35, 36.47], [-8.5, -0.67, 34.15], [-2.0, 5.58, 31.78], [-6.79, 1.76, 41.15], [-8.34, 1.04, 38.78], [-6.95, 0.06, 36.47], [-6.79, 1.74, 34.19], [-8.34, 1.02, 31.84], [-5.09, 4.17, 41.15], [-6.63, 3.46, 38.78], [-5.24, 2.47, 36.47], [-5.06, 4.16, 34.16], [-6.64, 3.44, 31.88], [-3.38, 6.59, 41.15], [-4.93, 5.87, 38.78], [-3.54, 4.89, 36.47], [-3.38, 6.56, 34.15], [-4.93, 5.86, 31.82], [-5.55, -0.92, 41.15], [-7.1, -1.64, 38.78], [-5.71, -2.62, 36.47], [-5.56, -0.94, 34.19], [-7.11, -1.67, 31.83], [-3.85, 1.49, 41.15], [-5.39, 0.77, 38.78], [-4.0, -0.21, 36.47], [-3.84, 1.49, 34.19], [-5.41, 0.76, 31.89], [-2.61, -1.19, 41.15], [-4.16, -1.91, 38.78], [-4.78, 7.57, 36.47], [-2.6, -1.21, 34.2], [-4.16, -1.92, 31.9]], "largest_force_eV_per_A": 0.028}, "notes_on_the_results": {"known_limit": "Against measurements of liquid metals on crystals with a gap, this method's works of separation did worse than predicting no change. They are those of ideal, clean faces, and can be many times the measured ones, above all on diamond, SiC and nitrides. ", "warnings": ["The Fermi level has reached r²SCAN's own conduction band, whose carriers hold it back, so the barriers are less sure. The edges are read just behind the relaxed atoms.", "A negative barrier's size isn't reliable, since the edges were corrected after the charge had settled, and the k-mesh misses the band's extremum. It means that there is little or no barrier, and that the other is about the gap."]}, "run_times": ["structure search with the learned potential PET-MAD and D3 (149 atoms): 157 s on 16 vCPUs (AMD EPYC).", "r²SCAN+rVV10 potentials and edges of a bulk crystal in our DFT code (8 atoms): 8 s on 16 vCPUs (Intel Xeon).", "HSE06 band edges of a bulk crystal in our DFT code (8 atoms): 14 s on 16 vCPUs (Intel Xeon).", "r²SCAN+rVV10 relaxation of a slab in our DFT code, 3 runs (65 to 149 atoms): 32 to 391 s each on 16 vCPUs (AMD EPYC).", "r²SCAN+rVV10 single point of a slab in our DFT code (149 atoms): 369 s on 60 vCPUs (AMD EPYC).", "r²SCAN+rVV10 single point of a slab in our DFT code, 2 runs (65 to 84 atoms): 85 to 126 s each on 16 vCPUs (AMD EPYC)."]}